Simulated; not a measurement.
{"material": "amorphous Ge₂₈As₂₄Te₄₈", "family": "chalcogenide glasses", "design": {"Ge": 28, "As": 24, "Sb": 0, "Si": 0, "Ga": 0, "chalcogens": {"Te": 100}}, "nominal_atomic_percent": {"Ge": 28, "As": 24, "Te": 48.0}, "method": "One small cell of this glass, which a learned potential quenched from the melt. r²SCAN-D3 in the DFT code relaxed the atoms without spin, in a cell whose volume the potential had set, and HSE06 was run on the result. A gap lies between a cell's highest filled and lowest empty levels at Γ. The gap without tail states leaves about four orbitals per hundred atoms out of each band. The formation energy is from the elements' crystals, with no correction. The quench is many orders of magnitude faster than any real melt's, and the glass has no hydrogen or pores, so a deposited film may be denser or lighter. This composition may crystallise or unmix when it is really melted. In tests r²SCAN-D3 lowered the potential's resting cells by 20 to 75 meV/atom, so the potential's structures are approximate.", "check_against_measurements": "None of these values has been checked against measurements.", "atoms_in_the_cell": {"As": 20, "Ge": 23, "Te": 40}, "shows_crystalline_order": false, "formation_energy_ev_per_atom": 0.083, "r2scan_gap_ev": 0.405, "r2scan_gap_without_tail_states_ev": 1.092, "hse06_gap_ev": 0.564, "hse06_gap_without_tail_states_ev": 1.433, "relaxation": {"converged": true, "steps": 21, "energy_change_ev": -2.388, "largest_force_left_ev_per_angstrom": 0.048}, "structure_from_the_learned_potential": {"cubic_cell_side_angstrom": 13.853, "positions_angstrom": {"As": [[4.397, 0.159, 6.964], [1.315, 12.737, 8.177], [1.731, 11.853, 2.051], [2.371, 3.895, 2.954], [8.854, 3.003, 10.239], [1.444, 5.235, 13.043], [6.298, 7.328, 8.089], [10.285, 13.498, 9.908], [7.956, 1.687, 2.486], [12.624, 6.471, 8.632], [0.102, 8.551, 8.244], [13.001, 2.567, 8.472], [10.235, 0.678, 2.893], [13.375, 4.372, 0.48], [6.755, 13.579, 3.366], [9.734, 5.815, 0.807], [9.681, 0.611, 7.694], [10.358, 9.481, 10.138], [13.539, 5.577, 2.666], [2.444, 13.749, 3.533]], "Ge": [[11.512, 11.453, 9.176], [3.2, 5.074, 0.944], [6.773, 10.483, 11.982], [0.84, 4.056, 10.802], [1.268, 7.276, 6.306], [0.452, 7.313, 12.147], [7.597, 8.678, 2.391], [4.837, 3.494, 11.063], [11.89, 1.178, 6.715], [11.399, 11.207, 6.741], [4.599, 0.562, 2.524], [7.137, 1.484, 13.711], [7.558, 12.005, 1.531], [1.303, 1.341, 8.576], [1.012, 7.673, 2.284], [11.017, 9.435, 0.928], [5.999, 6.746, 5.718], [3.785, 9.324, 10.203], [8.526, 6.321, 8.747], [12.607, 12.994, 0.404], [5.119, 5.745, 9.761], [1.624, 8.109, 10.119], [10.509, 7.758, 8.33]], "Te": [[11.212, 1.349, 0.543], [11.202, 6.869, 2.728], [1.285, 13.048, 13.586], [2.749, 2.195, 6.602], [8.095, 10.529, 9.462], [0.87, 9.13, 4.428], [9.077, 8.089, 13.467], [12.187, 1.346, 10.645], [3.692, 12.151, 5.194], [5.253, 7.686, 11.615], [7.362, 5.72, 2.12], [12.016, 6.347, 11.398], [9.484, 10.751, 2.829], [5.355, 4.239, 13.555], [8.311, 12.872, 13.032], [11.347, 2.5, 4.503], [13.243, 5.42, 6.061], [11.23, 11.369, 12.795], [4.675, 0.363, 13.829], [2.422, 5.725, 9.204], [10.658, 8.802, 5.971], [9.278, 12.524, 6.016], [8.701, 3.964, 7.705], [13.479, 12.915, 6.102], [6.637, 1.619, 10.536], [4.404, 11.593, 11.257], [7.951, 5.228, 4.848], [0.132, 9.055, 0.21], [6.231, 9.106, 4.693], [4.835, 3.036, 3.327], [8.208, 5.381, 11.192], [3.569, 5.84, 5.425], [0.937, 2.3, 1.414], [4.467, 9.467, 7.717], [0.077, 11.64, 10.18], [3.55, 7.495, 1.72], [6.505, 1.254, 5.963], [5.777, 10.189, 1.055], [13.005, 11.907, 2.726], [2.544, 1.916, 10.899]]}}, "structure_relaxed_by_dft": {"cubic_cell_side_angstrom": 13.853, "positions_angstrom": {"As": [[4.342, 0.213, 7.243], [1.203, 12.63, 8.438], [1.692, 11.744, 2.344], [2.407, 3.853, 2.308], [8.736, 3.185, 9.67], [1.31, 5.304, 12.916], [6.036, 6.967, 7.698], [10.028, 13.465, 9.984], [7.976, 1.417, 2.85], [12.684, 6.64, 8.761], [0.352, 8.577, 8.225], [12.898, 2.559, 8.547], [10.267, 0.399, 3.065], [13.292, 4.547, 0.442], [6.598, 13.477, 3.88], [9.997, 5.769, 0.801], [9.657, 0.657, 7.758], [10.165, 9.576, 10.242], [13.673, 5.397, 2.8], [2.35, 13.684, 3.777]], "Ge": [[11.419, 11.506, 9.464], [3.356, 4.985, 0.376], [6.658, 11.026, 11.964], [0.719, 4.183, 10.754], [1.302, 7.27, 6.245], [0.709, 7.565, 12.203], [7.653, 8.642, 2.025], [4.49, 3.023, 10.115], [11.879, 1.121, 6.824], [11.304, 11.307, 6.998], [4.525, 0.537, 2.825], [7.338, 1.485, 0.312], [7.16, 12.156, 1.58], [1.117, 1.238, 8.741], [1.303, 7.425, 2.358], [11.252, 9.54, 1.32], [5.73, 6.932, 5.201], [4.086, 9.294, 10.127], [8.479, 6.673, 8.338], [12.661, 12.973, 0.531], [5.426, 5.596, 10.348], [1.925, 8.054, 10.058], [10.608, 8.012, 8.33]], "Te": [[11.102, 1.278, 0.689], [11.18, 6.354, 3.078], [1.425, 12.983, 0.039], [2.628, 2.157, 6.836], [8.007, 10.877, 9.491], [1.129, 9.088, 4.367], [9.465, 8.153, 13.59], [11.78, 1.506, 10.702], [3.581, 12.173, 5.54], [5.6, 7.935, 11.715], [7.489, 5.298, 1.56], [12.143, 7.061, 11.455], [9.217, 10.815, 2.794], [5.2, 3.977, 12.675], [8.243, 12.931, 13.075], [11.563, 2.274, 4.507], [13.416, 5.392, 6.021], [11.461, 11.155, 12.978], [4.822, 0.35, 0.289], [2.702, 5.616, 9.458], [11.064, 8.984, 5.949], [9.228, 12.586, 6.099], [8.765, 4.318, 7.234], [13.476, 12.769, 6.332], [6.705, 1.534, 10.151], [4.245, 11.765, 10.932], [7.55, 5.196, 4.398], [0.474, 9.035, 0.461], [5.687, 9.308, 4.148], [4.549, 3.02, 3.615], [8.435, 5.56, 10.797], [3.358, 5.757, 5.595], [0.716, 2.327, 1.028], [5.055, 9.35, 7.653], [13.802, 11.62, 10.538], [3.89, 7.164, 1.674], [6.322, 1.393, 5.988], [5.7, 10.087, 0.657], [12.912, 11.934, 2.909], [2.08, 1.8, 11.126]]}}, "run_times": ["a learned potential's quench at 0.5 K/ps in LAMMPS, 4 melts to a run, 4 runs (400 atoms): 6,803 to 7,162 s each on 4 vCPUs (AMD EPYC).", "a learned potential's quench of 6 small cells in LAMMPS (82 atoms): 241 s on 4 vCPUs (AMD EPYC).", "r²SCAN-D3 relaxation, 6 runs (77 to 83 atoms): 127 to 534 s each on 16 vCPUs (AMD EPYC, Intel Xeon).", "r²SCAN-D3 single point, 6 runs (77 to 83 atoms): 11 to 16 s each on 16 vCPUs (AMD EPYC).", "HSE06 single point, 6 runs (77 to 83 atoms): 35 to 48 s each on 16 vCPUs (AMD EPYC, Intel Xeon)."]}